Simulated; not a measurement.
{"series": "Diffusion of P in place of Al, with one Al vacancy, along grain boundaries of CoAl (CsCl type)", "what_changes": "the boundary", "about": "These values are gathered from the members' own records, and the series may have further members that aren't given here. A pair of members is compared in the methods that have both. The methods disagree on it if two put it in opposite orders, each by more than any stated margin, and it's otherwise too close to tell if one is within that margin. Signs are counted likewise. A percentage is null where the mean size is within the margin. Agreement between methods doesn't show that they're right.", "quantities": [{"quantity": "migration barrier in the easiest direction, in eV", "methods_and_checks": ["Each migration barrier counts from the lowest state in its own cell, so a boundary that binds the mover can have a higher one than the crystal and still carry more. A migration barrier leaves out the cost of forming the defect. Antisites weren't sought beside a guest, while one of the host's own defects stands for any small group that was found with that atom less or more. Too few measurements could be compared to pass or fail our migration barriers in conducting compounds. The mean error of r²SCAN was 1.56 eV for 3 loosely measured activation energies of guests in films of TiN (205% of their size, with all of ours too high). Such measurements disagree widely, and a film may have open gaps between its grains."], "members": [{"member": "Σ3 (112)[1-10] symmetric tilt boundary"}, {"member": "Σ5 (310)[001] symmetric tilt boundary"}, {"member": "Σ9 (221)[1-10] symmetric tilt boundary"}]}, {"quantity": "segregation energy of the lowest state, in eV (negative where it's bound)", "methods_and_checks": ["Each migration barrier counts from the lowest state in its own cell, so a boundary that binds the mover can have a higher one than the crystal and still carry more. A migration barrier leaves out the cost of forming the defect. Antisites weren't sought beside a guest, while one of the host's own defects stands for any small group that was found with that atom less or more. Too few measurements could be compared to pass or fail our migration barriers in conducting compounds. The mean error of r²SCAN was 1.56 eV for 3 loosely measured activation energies of guests in films of TiN (205% of their size, with all of ours too high). Such measurements disagree widely, and a film may have open gaps between its grains. "], "members": [{"member": "Σ3 (112)[1-10] symmetric tilt boundary"}, {"member": "Σ5 (310)[001] symmetric tilt boundary"}, {"member": "Σ9 (221)[1-10] symmetric tilt boundary"}]}, {"quantity": "migration barrier in the easiest direction less the perfect crystal's, in eV", "methods_and_checks": ["Each migration barrier counts from the lowest state in its own cell, so a boundary that binds the mover can have a higher one than the crystal and still carry more. A migration barrier leaves out the cost of forming the defect. Antisites weren't sought beside a guest, while one of the host's own defects stands for any small group that was found with that atom less or more. Too few measurements could be compared to pass or fail our migration barriers in conducting compounds. The mean error of r²SCAN was 1.56 eV for 3 loosely measured activation energies of guests in films of TiN (205% of their size, with all of ours too high). Such measurements disagree widely, and a film may have open gaps between its grains."], "members": [{"member": "Σ3 (112)[1-10] symmetric tilt boundary"}, {"member": "Σ5 (310)[001] symmetric tilt boundary"}, {"member": "Σ9 (221)[1-10] symmetric tilt boundary"}]}, {"quantity": "activation energy of that mover's dilute flux in the easiest direction less the perfect crystal's, in eV (with the segregation energy counted)", "methods_and_checks": ["Each migration barrier counts from the lowest state in its own cell, so a boundary that binds the mover can have a higher one than the crystal and still carry more. A migration barrier leaves out the cost of forming the defect. Antisites weren't sought beside a guest, while one of the host's own defects stands for any small group that was found with that atom less or more. Too few measurements could be compared to pass or fail our migration barriers in conducting compounds. The mean error of r²SCAN was 1.56 eV for 3 loosely measured activation energies of guests in films of TiN (205% of their size, with all of ours too high). Such measurements disagree widely, and a film may have open gaps between its grains. "], "members": [{"member": "Σ3 (112)[1-10] symmetric tilt boundary"}, {"member": "Σ5 (310)[001] symmetric tilt boundary"}, {"member": "Σ9 (221)[1-10] symmetric tilt boundary"}]}]}